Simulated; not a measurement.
{"formula": "AgPS2", "space_group": "C2/c", "property": "band gap", "method": {"name": "HSE06, without phonons or spin–orbit coupling, but for the values that name the coupling", "program": "dft", "known_error": "In our tests on 80 compounds of Cu or Ag, HSE06 missed the measured gap by 0.35 eV on average, and was usually too narrow."}, "notes": ["HSE06's band edges were sought on its k-mesh, at points where the ground state's bands lie at or near their edges, and where its own levels pointed to a narrower gap. So a place that symmetry doesn't fix is usually taken from those bands, and is only rough.", "Coordinates of k are in the reciprocal axes of the conventional cell."], "structure": {"cell": {"a": 12.59, "b": 4.573, "c": 12.398, "beta": 90.08}, "sites": [["Ag", "4a", 0, 0, 0], ["Ag", "4e", 0, 0.3546, 0.25], ["P", "8f", 0.2238, 0.1403, 0.854], ["S", "8f", 0.0925, 0.3817, 0.9053], ["S", "8f", 0.1649, 0.0282, 0.1996]], "relaxed_in": "r²SCAN", "starting_structure": "a guess, made by putting other elements into another crystal's structure, and relaxing or resizing it with learned potentials"}, "values": {"band_gap_eV": 2.35, "gap_type": "indirect", "valence_top_at": "Γ", "conduction_bottom_at": "near k = (1, 0.09, 0)", "least_direct_gap_eV": 2.59, "least_direct_gap_at": "near k = (0.25, 0, 0.25)", "band_gap_with_spin_orbit_eV": 2.34}, "ground_state": {"method": "r²SCAN", "program": "dft", "energy_above_hull_meV_per_atom": 80, "band_gap_eV": 1.72, "magnetic_order": "none"}, "notes_on_the_results": {"notes": ["The gap with spin–orbit coupling is HSE06's, less the 0.01 eV that the coupling takes from the gap in r²SCAN on this structure.", "The remaining notes are on the crystal's structure and ground state.", "Another structure of this formula, one built by analogy with a form of AgAsS₂, in space group R-3, lies 12 meV per atom below the crystal."]}, "run_times": {"this_property": ["HSE06 single point with band energies (16 atoms, 24 k-points, bands at 7 k-points): 31 s on 16 vCPUs (AMD EPYC).", "r²SCAN+SOC single point with band energies (16 atoms, 24 k-points, with a search for the band edges over many further k-points): 18 s on 16 vCPUs (AMD EPYC).", "Together these used 13 vCPU-minutes.", "Of these, the runs added for a study of the band edges with spin–orbit coupling (methods run: r²SCAN+SOC) used 4.8 vCPU-minutes.", "A calculation may also rest on runs that weren't added for it."]}}